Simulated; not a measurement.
{"property": "local vibrational modes of a defect", "host": "4H-SiC", "formula": "SiC", "defect": "Mg on a site of Si paired with Sc on a site of Si", "symbol": "Mg_Si–Sc_Si", "charge": "-1", "space_group_of_the_host": "P6_3mc", "series": ["Local modes of Mg on a site of Si paired with another defect, in 4H-SiC", "Local modes of Mg_Si–Sc_Si in 4H-SiC, by charge", "Local modes of Mg_Si–Sc_Si(-1) across hosts"], "method": "Every value is calculated by DFT, and not measured, in the plane-wave PAW program VASP 6.6.1, and is in the meta-GGA r²SCAN unless it's under another method's name. The cell has 96 sites, on the lattice of r²SCAN in our DFT code, with one mean-value k-point, a cutoff of 500 eV and the PAW files C_GW_new, Mg, Sc_sv_GW and Si. Its charge has a uniform background, and its forces no correction for that. Each run began with a rough one in PBEsol, from neutral atoms, whose mismatch in charge can set off a BRMIX warning there. The form and spin that it starts from were the lowest at this charge in HSE06, in a search of many sites, shapes and spins in our DFT code, on an earlier build, in which this charge is stable for some Fermi levels. That leaves out states whose carrier spreads into the host's bands. Such a search misses a lower form in about 4% of cases. r²SCAN relaxed that start, and moved the light atom (Mg#1) by ±0.02 Å along three axes. The other force constants began as the perfect supercell's in r²SCAN, with guessed springs for new bonds. Those that a local mode needs were then calculated, by further moves along it, until at least 95% of it lay along calculated moves. That analysis is by our own code. To compare methods, the screened hybrid HSE06 and the GGAs PBEsol and RPBE were each set to relax the defect in that cell, and to move it there along the highest of those modes, up to three (only the highest of a degenerate set), allowing for a small change in their shape. All keep that one lattice. Each method's own would change its values. There is no dispersion term, spin–orbit coupling, temperature or zero-point expansion of the lattice.", "lab_check": "For modes of heavier atoms, r²SCAN passed a check against 45 measured lines in semiconductors, with none in an oxide. It found no mode for one. Its harmonic values of the rest were 2.0% off on average and 9% at worst, and its changes between defects in one host were 8% off, with the right sign in 269 of the 270 that were over 3%. HSE06 was about 2% off, and PBEsol and RPBE 3 to 4% too low. Over both H and heavier atoms, 45 isotope shifts were 4.6% off. Most of the measured lines were read in abstracts, reviews and tables, and no mode in a gap of the host's bands was among them.", "known_error": "In 95 defects in oxides, nitrides and other crystals with wide gaps, a cell of about twice this size changed local modes by 0.5% on average and 2.6% at most, but for one that relaxed otherwise. A 2×2×2 k-mesh changed those of about 120 defects by 0.2% on average and 3% at most. Harder PAW files at 950 eV changed 115 defects' modes by 0.5% on average and 7% at most. Moving every atom changed three defects' by at most 0.2%. A mode near a band's edge can count as local in one cell and not in another, and one can be missed if it's weakly localised, above all in a gap, or if it lies mostly on a displaced neighbour. Under 1,000 cm⁻¹ HSE06's values, which come from its forces, are now and then rough. ", "definitions": "A local mode here lies outside the perfect crystal's phonon bands (over 1% above their top, or in a gap and 2.5% clear of them), and has at least 30% of its kinetic energy on the light atoms and their neighbours. The defect's other atoms may have modes of their own, which are given apart, and only where they were calculated and lie over 2% above the bands. The point group is that of the atoms within about 3 Å of the defect, to 0.05 Å. Modes that it makes degenerate are given as one, at their mean, since the cell's shape and its k-points can split them, and can lower the point group too. Wavenumbers are harmonic unless they're called anharmonic, and are for each element's commonest isotope. Whether a mode shows in infrared absorption or Raman scattering isn't calculated. A light atom's force constants and own wavenumbers are with every other atom held, along its three principal axes, and aren't lines of a spectrum. Its quartiles are those of the wavenumbers among which its kinetic energy along that axis is shared once all atoms move. Inside the host's bands these are rough, since they rest mostly on the perfect crystal's force constants, and are no sharp lines. A small v is a vacancy.", "notes": ["In the search another spin lay within about 0.1 eV, so its spin is undecided."], "structure_in_r²SCAN": {"shape": "One Mg lies on a 4-fold site of Si, with 4 C at 2.05 to 2.10 Å. One Sc lies on a 4-fold site of Si, with 4 C at 2.09 to 2.17 Å. Those two atoms are 2.99 Å apart.", "point_group": "Cs", "atoms_Å": {"Mg#1": "0.000 0.000 0.000", "C#2": "1.713 -0.980 -0.547", "C#3": "-0.279 0.167 2.050", "C#4": "-1.725 -0.982 -0.620", "C#5": "-0.002 2.006 -0.629", "Sc#6": "1.504 -0.863 2.433", "C#7": "1.551 -2.891 1.896", "C#8": "3.284 0.109 1.892", "Si#9": "0.008 1.789 -2.461", "Si#10": "1.563 2.678 0.085", "C#11": "1.540 -0.881 4.604"}, "largest_force_left_eV/Å": 0.01}, "electrons_in_r²SCAN": {"net_spin_μB": 2, "moments_in_the_atoms'_spheres_μB": {"C#3": 0.35, "C#4": 0.18, "C#5": 0.25, "Sc#6": 0.06}, "least_gap_within_one_spin_at_the_k_point_eV": 0.4, "energies_of_other_net_spins_above_it_unrelaxed_eV": {"0 μB, with every electron paired (opposed spins weren't tried, and may lie lower)": 0.37, "4 μB": 2.84}}, "top_of_the_host's_phonon_bands_in_r²SCAN": "956 cm⁻¹, from the force constants of a perfect cell of 160 sites. Those lack the long-range field of the longest longitudinal optical waves, which may lie higher, or in a gap. Without that field a gap among the optical bands can also close, and a mode in it then isn't listed.", "local_modes": [{"r²SCAN_wavenumber_cm⁻¹": 710, "degeneracy": 1, "lies": "in the gap between the host's phonon bands, from 627 to 740 cm⁻¹", "motion": "It's mostly a motion of other atoms, with under a tenth of its kinetic energy on Mg#1.", "shares_of_its_kinetic_energy": {"C#2": 0.29, "C#7": 0.17, "C#8": 0.16, "C#11": 0.05, "Mg#1": 0.04}, "moves_for_a_longest_of_1": {"Mg#1": "-0.22 0.12 0.04", "C#2": "0.64 -0.38 -0.67", "C#3": "0.05 -0.03 0.09", "Sc#6": "0.09 -0.05 -0.04", "C#7": "0.03 0.69 0.34", "C#8": "-0.57 -0.36 0.29", "Si#10": "0.01 -0.05 0.01", "C#11": "0.02 -0.01 -0.41"}, "changes_of_bonds_with_those_moves": {"Mg#1–C#2": 1.15, "Mg#1–C#4": -0.14, "Mg#1–C#5": -0.14}, "isotopes_in_r²SCAN": [{"change": "²⁶Mg in place of ²⁴Mg at Mg#1", "wavenumber_cm⁻¹": 709, "shift_cm⁻¹": -1.1}], "by_method_cm⁻¹": {"r²SCAN": 710, "HSE06": 714, "PBEsol": 690, "RPBE": 697}, "methods'_range_as_%_of_their_mean": 3.4}, {"r²SCAN_wavenumber_cm⁻¹": 686, "degeneracy": 1, "lies": "in the gap between the host's phonon bands, from 627 to 740 cm⁻¹", "motion": "It's mostly a motion of other atoms, with under a tenth of its kinetic energy on Mg#1.", "shares_of_its_kinetic_energy": {"C#4": 0.38, "C#11": 0.18, "C#5": 0.06, "Mg#1": 0.03, "C#7": 0.03}, "moves_for_a_longest_of_1": {"Mg#1": "0.17 0.02 0.10", "C#2": "0.11 -0.10 -0.07", "C#3": "0.10 -0.06 0.03", "C#4": "-0.76 -0.54 -0.35", "C#5": "0.01 0.37 -0.12", "Sc#6": "0.00 -0.03 -0.10", "C#7": "0.01 0.24 0.12", "C#8": "-0.08 -0.04 0.01", "Si#10": "-0.02 -0.05 -0.02", "C#11": "0.00 0.01 0.69"}, "changes_of_bonds_with_those_moves": {"Mg#1–C#4": 1.17, "Mg#1–C#5": 0.4}, "isotopes_in_r²SCAN": [{"change": "²⁶Mg in place of ²⁴Mg at Mg#1", "wavenumber_cm⁻¹": 685, "shift_cm⁻¹": -0.7}, {"change": "¹³C in place of ¹²C at C#4", "no_value": "It then mixes with other modes, or no longer counts as local."}], "by_method_cm⁻¹": {"r²SCAN": 686, "HSE06": 691, "PBEsol": 664, "RPBE": 671}, "methods'_range_as_%_of_their_mean": 4.0}, {"r²SCAN_wavenumber_cm⁻¹": 664, "degeneracy": 1, "lies": "in the gap between the host's phonon bands, from 627 to 740 cm⁻¹", "motion": "It's mostly a motion of other atoms, with under a tenth of its kinetic energy on Mg#1.", "shares_of_its_kinetic_energy": {"C#5": 0.53, "Si#10": 0.07, "Si#9": 0.07, "C#4": 0.04, "Mg#1": 0.04}, "moves_for_a_longest_of_1": {"Mg#1": "-0.03 -0.20 0.03", "C#3": "0.07 -0.02 0.08", "C#4": "0.22 0.15 0.11", "C#5": "0.06 0.93 -0.36", "C#7": "0.00 -0.03 -0.05", "Si#9": "-0.01 -0.07 0.22", "Si#10": "-0.17 -0.16 -0.03"}, "changes_of_bonds_with_those_moves": {"Mg#1–C#4": -0.4, "Mg#1–C#5": 1.19}, "isotopes_in_r²SCAN": [{"change": "²⁶Mg in place of ²⁴Mg at Mg#1", "wavenumber_cm⁻¹": 663, "shift_cm⁻¹": -1.1}, {"change": "¹³C in place of ¹²C at C#5", "wavenumber_cm⁻¹": 649, "shift_cm⁻¹": -14.4}], "by_method_cm⁻¹": {"r²SCAN": 664, "HSE06": 653, "PBEsol": 658, "RPBE": 663}, "methods'_range_as_%_of_their_mean": 1.7}], "light_atoms_in_r²SCAN": [{"atom": "Mg#1", "neighbours_Å": {"C#2": 2.048, "C#3": 2.075, "C#4": 2.079, "C#5": 2.102}, "principal_axes": [{"axis": "-0.86 0.42 0.28", "force_constant_eV/Å²": 15.5, "own_wavenumber_cm⁻¹": 419, "quartiles_cm⁻¹": [260, 320, 470]}, {"axis": "0.29 -0.04 0.96", "force_constant_eV/Å²": 12.8, "own_wavenumber_cm⁻¹": 380, "quartiles_cm⁻¹": [230, 320, 420]}, {"axis": "0.42 0.91 -0.09", "force_constant_eV/Å²": 11.0, "own_wavenumber_cm⁻¹": 354, "quartiles_cm⁻¹": [240, 320, 390]}]}], "bonds_by_method_Å": {"mean from Mg#1 to C#2, C#3, C#4 and C#5": {"r²SCAN": 2.076, "HSE06": 2.082, "PBEsol": 2.076, "RPBE": 2.076}}, "host_crystal": {"primitive_cell_Å": ["3.0779 0.0000 0.0000", "-1.5390 2.6655 0.0000", "0.0000 0.0000 10.0772"], "supercell_matrices": {"96 sites": [[4, 2, 0], [-2, 2, 0], [1, 2, 1]]}}, "run_times": ["r²SCAN relaxation, force constants and local modes, in VASP, in the small cell (96 atoms): 9,118 s on 16 vCPUs (AMD EPYC).", "HSE06 relaxation and displacements, in VASP, in the small cell (96 atoms): 4,393 s on 32 vCPUs (AMD EPYC).", "PBEsol relaxation and displacements, in VASP, in the small cell (96 atoms): 1,041 s on 16 vCPUs (Intel Xeon).", "RPBE relaxation and displacements, in VASP, in the small cell (96 atoms): 610 s on 16 vCPUs (Intel Xeon).", "r²SCAN single point at another spin, in VASP, in the small cell, 2 runs (96 atoms): 109 to 177 s each on 16 vCPUs (AMD EPYC)."]}